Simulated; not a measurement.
{"material": "P2₁/m Zn₃Mo₂O₉(10-2) on I-42m Zr₃GeO₈(001)", "family": "junctions of semiconductors and insulators", "design": {"substrate": "Zr3GeO8", "film": "Zn3Mo2O9", "fit": 1}, "method": "One abrupt interface between two stoichiometric slabs in vacuum, at 0 K, with the film strained to the substrate. Indices are on the axes of each space group's standard setting. Each crystal was relaxed beforehand in r²SCAN+rVV10 in VASP. The learned potential PET-MAD ranked its faces and endings, and with D3 chose the arrangement, and but for magnetic metals and some other magnets set the film's thinning and inner displacements and each slab's far face, which DFT holds as they are. r²SCAN+rVV10 in our DFT code (PAW, 480 eV, dipole correction) relaxed up to 6 Å on each side of the interface, and the same atoms of each slab alone, for up to three pairs of endings. The values are those of the pair with the highest work of separation less the cost of its two cuts, which is the potential's less what the bare slabs gain in DFT. Band edges are those of the unstrained bulk crystals in HSE06, plus any spin–orbit shift from r²SCAN in VASP, lined up by the atoms' potentials in each slab's middle, and followed to the interface along any field there.", "check_against_measurements": {"summary": "The valence offsets were compared with published measurements on 103 pairs, whatever face was measured, and the conduction offsets on 40, many of them derived from measured gaps. They were 0.91 and 0.93 eV off (root mean square). Half of the valence offsets were within 0.38 eV, but 19 missed by over 1 eV, and the worst by 3.9 eV. Sorted afterwards, those with a face that is said to be made neutral by a partly filled plane, or with a warning of a field, did no better than predicting no change, and those with a gap of over 6 eV were about 1.2 eV off. The work and the dipole are unchecked. About a fifth of the library was added after this comparison: most of its magnets, ordered alloys and semimetals, every crystal of over 24 atoms, and those with Pr, Nd or a noble gas.", "properties": {"valence offset": {"bar": "missed, with a mean error in a change of 0.92 eV, against a bar of 0.35 and 1.76 for predicting no change", "least_change_taken_as_resolved": "0.95 eV"}, "conduction offset": {"bar": "missed, with a mean error in a change of 0.70 eV, against a bar of 0.35 and 1.42 for predicting no change", "least_change_taken_as_resolved": "0.95 eV"}}}, "known_limit": "Our DFT code often warns that a k-mesh, which is shifted off Γ, lacks the crystal's symmetry. For 107 bulk crystals with that warning, the HSE06 gaps were within 0.1 eV of VASP's. Its effect on the slabs is untested.", "warnings": ["Only those faces of Zn₃Mo₂O₉ that have small cells were tried, so it may have one of lower energy.", "Nothing tests how far the two crystals would react in time, or whether this interface could be grown. Other faces, endings or oxygen contents can give very different values."], "caution": "Some of these results are doubtful; see the notes after them.", "substrate": {"formula": "Zr3GeO8", "space_group": "I-42m", "lattice_lengths_A": [5.009, 5.009, 10.454], "face": "(001)", "cells_in_the_ending": 1, "outer_planes_before_relaxing": "O₂, Zr₂ at 1.0 Å, O₂ at 1.9 Å, O₂ at 2.6 Å", "on_the_relaxed_bare_face": "each element's outermost atom lies at a depth of 0.0 Å for O, 0.9 Å for Zr and 3.6 Å for Ge", "hse06_gap_eV": 5.72, "r2scan_rvv10_gap_without_spin_orbit_coupling_eV": 4.58, "spin_orbit_coupling_included": true, "bare_ionisation_energy_eV": 8.76, "bare_electron_affinity_eV": 3.04}, "film": {"formula": "Zn3Mo2O9", "space_group": "P2_1/m", "lattice_lengths_A": [7.721, 7.091, 8.348], "face": "(10-2)", "cells_in_the_ending": 1, "outer_planes_before_relaxing": "O₃, Zn at 0.4 Å, MoO at 1.1 Å, MoO₅ at 1.7 Å (the cut goes through a plane of ZnO₆, and leaves it partly filled, with O₃)", "on_the_relaxed_bare_face": "each element's outermost atom lies at a depth of 0.0 Å for O, 0.5 Å for Zn and 0.9 Å for Mo", "note": "The lattice lengths are the unstrained crystal's, and the bare levels the strained film's.", "hse06_gap_eV": 4.4, "r2scan_rvv10_gap_without_spin_orbit_coupling_eV": 3.17, "spin_orbit_coupling_included": true, "bare_ionisation_energy_eV": 8.02, "bare_electron_affinity_eV": 3.62}, "fit": "1 cell of Zn₃Mo₂O₉(10-2) on 4 of Zr₃GeO₈(001), with [010] along [110], in 100.4 Å² and 332 atoms; the film is strained by +2.8% and −0.1% in the plane and −1.7% along its normal", "values": {"valence_offset_eV": 0.94, "conduction_offset_eV": -0.37, "work_of_separation_J_per_m2": 1.02, "shortest_distance_across_A": 2.0, "interface_dipole_eV": 0.2, "alignment": "straddling (type I), with the lower conduction edge in Zn₃Mo₂O₉ and the higher valence edge in Zn₃Mo₂O₉"}, "standard_errors": {}, "definitions": {"valence_offset_eV": "The film's valence edge less the substrate's.", "conduction_offset_eV": "The film's conduction edge less the substrate's.", "work_of_separation_J_per_m2": "The energy to part the interface into two relaxed slabs, with the film still strained.", "shortest_distance_across_A": "The shortest distance between an atom of the substrate and one of the film.", "interface_dipole_eV": "How far joining raises the film's levels against the substrate's, from where a common vacuum level puts them."}, "search": ["the learned potential PET-MAD, with D3's dispersion, relaxed 32 placings of 2 pairs of endings, and has a work of separation of 1.03 J/m² for this one", "Zr₃GeO₈ ends, before relaxing and in one cell of its face, in O₂, Zr₂ at 1.0 Å, O₂ at 1.9 Å, O₂ at 2.6 Å", "Zn₃Mo₂O₉ ends, before relaxing and in one cell of its face, in O₃, Zn at 0.4 Å, MoO at 1.1 Å, MoO₅ at 1.7 Å (the cut goes through a plane of ZnO₆, and leaves it partly filled, with O₃)"], "other_endings": [], "bonding": "shortest distance across 2.00 Å (Zn–O, the film's atom first); contacts within 1.17 times their covalent radii and 0.7 Å of both atoms' shortest: Zn–O 4.0 per nm² at 2.00–2.19 Å, Mo–O 3.0 per nm² at 2.21–2.46 Å, O–Zr 8.0 per nm² at 2.24–2.82 Å", "structure": {"cell_A": [[5.009, 5.009, 0.0], [-10.018, 10.018, 0.0], [0.0, 0.0, 56.0]], "symbols": "O O Zr Ge O O O O Zr Zr O O O O Zr Ge O O O O Zr Zr O O O O Zr Ge O O O O Zr Zr O O O O Zr Ge O O O O Zr Zr O O O O Zr Ge O O O O Zr Zr O O O O Zr Ge O O O O Zr Zr O O O O Zr Ge O O O O Zr Zr O O O O Zr Ge O O O O Zr Zr O O O O Zr Ge O O O O Zr Zr O O O O Zr Ge O O O O Zr Zr O O O O Zr Ge O O O O Zr Zr O O O O Zr Ge O O O O Zr Zr O O O O Zr Ge O O O O Zr Zr O O O O Zr Ge O O O O Zr Zr O O O O Zr Ge O O O O Zr Zr O O O O Zr Ge O O O O Zr Zr O O O O O Zn Mo O Mo O O O O O Zn Zn Zn Zn O O O O O Mo O Mo Zn O O O O O O Zn Mo O Mo O O O O O Zn Zn Zn Zn O O O O O Mo O Mo Zn O O O O O O Zn Mo O Mo O O O O O Zn Zn Zn Zn O O O O O Mo O Mo Zn O O O O O O Zn Mo O Mo O O O O O Zn Zn Zn Zn O O O O O Mo O Mo Zn O O O O O O Zn Mo O Mo O O O O O Zn Zn Zn Zn O O O O O Mo O Mo Zn O O O", "substrate_atoms": 192, "positions_from_the_learned_potential_A": [[-1.35, 8.68, 7.45], [-3.68, 6.35, 7.45], [-0.01, 10.02, 8.38], [-2.51, 7.51, 8.15], [-1.43, 6.43, 9.11], [-3.59, 8.59, 9.12], [-4.05, 5.97, 10.05], [-0.97, 9.05, 10.05], [-5.01, 7.52, 10.94], [-2.51, 5.01, 10.94], [-1.53, 6.54, 11.87], [-3.48, 8.49, 11.87], [-3.94, 6.08, 12.63], [-1.07, 8.95, 12.63], [-2.5, 7.51, 13.57], [-5.01, 5.01, 13.57], [-3.94, 8.95, 14.51], [-1.07, 6.08, 14.51], [-1.52, 8.5, 15.23], [-3.49, 6.53, 15.23], [-2.5, 5.01, 16.18], [-5.01, 7.51, 16.18], [-4.02, 9.03, 17.13], [-0.99, 5.99, 17.13], [-1.44, 8.58, 17.86], [-3.57, 6.44, 17.86], [-5.01, 5.01, 18.8], [-2.5, 7.51, 18.8], [-1.44, 6.44, 19.73], [-3.57, 8.58, 19.73], [-4.02, 5.99, 20.46], [-0.99, 9.03, 20.46], [-5.01, 7.51, 21.41], [-2.5, 5.01, 21.41], [-1.51, 6.52, 22.37], [-3.5, 8.52, 22.38], [-3.95, 6.08, 23.07], [-1.05, 8.94, 23.08], [-2.5, 7.51, 24.0], [-5.03, 5.03, 24.0], [-3.89, 9.02, 24.92], [-1.1, 6.0, 24.94], [-1.53, 8.51, 25.63], [-3.52, 6.54, 25.63], [-2.58, 4.98, 26.58], [-5.06, 7.44, 26.61], [-4.21, 9.03, 27.55], [-1.22, 6.14, 27.52], [-6.36, 8.68, 7.45], [-3.68, 11.36, 7.45], [-5.01, 10.02, 8.38], [-2.51, 12.52, 8.15], [-1.43, 11.44, 9.11], [-3.59, 13.6, 9.12], [-4.05, 10.98, 10.05], [-5.98, 9.05, 10.05], [-5.01, 12.52, 10.94], [-2.51, 10.02, 10.94], [-6.54, 6.54, 11.87], [-8.49, 8.49, 11.87], [-3.94, 11.09, 12.63], [-6.08, 8.95, 12.63], [-7.51, 7.51, 13.57], [-5.01, 10.02, 13.57], [-3.94, 13.96, 14.51], [-6.08, 6.08, 14.51], [-6.53, 8.5, 15.23], [-3.49, 11.54, 15.23], [-2.5, 10.02, 16.18], [-5.01, 12.52, 16.18], [-9.03, 9.03, 17.13], [-0.99, 11.0, 17.13], [-6.44, 8.58, 17.86], [-3.57, 11.45, 17.86], [-5.01, 10.02, 18.8], [-7.51, 7.51, 18.8], [-6.44, 6.44, 19.73], [-8.58, 8.58, 19.73], [-4.02, 11.0, 20.46], [-5.99, 9.03, 20.46], [-5.01, 12.52, 21.41], [-2.5, 10.02, 21.41], [-1.54, 11.55, 22.35], [-8.52, 8.53, 22.41], [-3.92, 11.13, 23.13], [-6.08, 8.89, 23.09], [-7.56, 7.57, 24.13], [-4.99, 9.99, 23.93], [-4.0, 13.98, 25.0], [-1.11, 11.12, 24.92], [-6.51, 8.6, 25.81], [-3.58, 11.73, 26.02], [-2.69, 9.95, 26.6], [-4.71, 13.25, 27.0], [-8.32, 9.69, 27.74], [-1.33, 11.16, 27.53], [3.66, 3.67, 7.45], [1.33, 1.34, 7.45], [5.0, 5.01, 8.38], [2.5, 2.51, 8.15], [-6.44, 11.44, 9.11], [1.42, 3.58, 9.12], [0.96, 0.97, 10.05], [4.04, 4.04, 10.05], [-0.0, 2.51, 10.94], [-7.52, 10.02, 10.94], [-6.54, 11.55, 11.87], [1.53, 3.48, 11.87], [1.07, 1.07, 12.63], [3.94, 3.94, 12.63], [2.5, 2.5, 13.57], [0.0, 0.0, 13.57], [1.07, 3.94, 14.51], [-6.08, 11.09, 14.51], [3.49, 3.49, 15.23], [1.52, 1.52, 15.23], [-7.51, 10.02, 16.18], [0.0, 2.5, 16.18], [0.99, 4.02, 17.13], [-5.99, 11.0, 17.13], [3.57, 3.57, 17.86], [1.44, 1.44, 17.86], [0.0, 0.0, 18.8], [2.5, 2.5, 18.8], [-6.44, 11.45, 19.73], [1.44, 3.57, 19.73], [0.99, 0.99, 20.46], [4.02, 4.02, 20.46], [0.0, 2.5, 21.41], [-7.51, 10.02, 21.41], [-6.52, 11.53, 22.34], [1.51, 3.5, 22.36], [-8.93, 11.09, 23.1], [3.92, 3.95, 23.09], [-7.48, 12.51, 24.03], [-10.01, 10.01, 23.99], [1.11, 3.94, 24.92], [-6.1, 11.03, 24.8], [-6.49, 13.38, 25.74], [-8.44, 11.54, 25.76], [-6.9, 10.51, 26.65], [-0.11, 2.03, 26.78], [1.18, 3.41, 27.71], [-5.89, 11.77, 27.84], [-1.35, 3.67, 7.45], [1.33, 6.35, 7.45], [-0.01, 5.01, 8.38], [2.5, 7.51, 8.15], [3.58, 6.43, 9.11], [1.42, 8.59, 9.12], [0.96, 5.97, 10.05], [-0.97, 4.04, 10.05], [-0.0, 7.52, 10.94], [2.5, 5.01, 10.94], [-1.53, 1.53, 11.87], [-3.48, 3.48, 11.87], [1.07, 6.08, 12.63], [-1.07, 3.94, 12.63], [-2.5, 2.5, 13.57], [0.0, 5.01, 13.57], [-3.94, 3.94, 14.51], [-1.07, 1.07, 14.51], [-1.52, 3.49, 15.23], [1.52, 6.53, 15.23], [2.5, 5.01, 16.18], [0.0, 7.51, 16.18], [0.99, 9.03, 17.13], [4.02, 5.99, 17.13], [-1.44, 3.57, 17.86], [1.44, 6.44, 17.86], [0.0, 5.01, 18.8], [-2.5, 2.5, 18.8], [3.57, 6.44, 19.73], [1.44, 8.58, 19.73], [0.99, 5.99, 20.46], [-0.99, 4.02, 20.46], [0.0, 7.51, 21.41], [2.5, 5.01, 21.41], [3.49, 6.52, 22.37], [-3.46, 3.47, 22.36], [1.07, 6.09, 23.09], [-1.07, 3.9, 23.16], [2.52, 7.47, 24.06], [0.01, 5.0, 24.0], [-3.9, 3.97, 24.93], [-1.02, 1.09, 24.93], [-1.48, 3.34, 26.01], [1.48, 6.46, 25.68], [2.24, 4.71, 26.57], [-0.06, 7.47, 26.57], [1.09, 8.8, 27.58], [4.09, 5.16, 27.41], [-3.34, 7.3, 48.55], [-1.58, 3.33, 48.49], [0.6, 5.52, 48.48], [2.07, 6.88, 48.04], [-0.2, 4.14, 47.67], [1.03, 2.91, 47.43], [-3.88, 7.81, 47.04], [3.28, 5.67, 47.17], [0.91, 8.05, 47.02], [-6.6, 10.53, 46.86], [-5.67, 7.42, 46.91], [-3.5, 9.6, 46.89], [-1.94, 10.89, 46.48], [-4.94, 11.24, 46.39], [-7.32, 8.88, 46.39], [-7.89, 11.82, 46.28], [-9.16, 10.1, 46.04], [-6.17, 13.1, 46.06], [-3.28, 12.22, 46.08], [-0.75, 4.67, 46.08], [-2.96, 6.9, 45.84], [4.12, 4.82, 45.88], [-0.81, 9.74, 45.48], [0.44, 8.5, 45.4], [-1.79, 5.73, 44.82], [1.39, 2.55, 44.57], [-3.16, 4.11, 44.51], [-0.16, 7.08, 44.53], [-6.9, 8.78, 44.32], [-4.85, 10.84, 44.31], [3.51, 5.41, 44.34], [-3.29, 12.23, 44.09], [-5.49, 9.43, 43.45], [-4.25, 8.19, 43.41], [0.87, 3.06, 42.98], [-2.15, 11.09, 42.99], [-4.39, 13.35, 42.96], [-1.88, 5.82, 42.83], [-0.87, 2.76, 42.77], [1.17, 4.79, 42.75], [2.85, 6.1, 42.63], [-0.17, 6.61, 42.4], [-2.68, 4.11, 42.4], [-3.2, 7.13, 42.17], [-4.48, 5.45, 42.03], [-1.51, 8.43, 42.05], [1.54, 7.4, 41.98], [-5.98, 9.89, 41.84], [1.81, 2.13, 41.81], [-1.22, 10.16, 41.82], [3.92, 5.0, 41.38], [-4.84, 13.79, 41.32], [-7.09, 11.02, 40.7], [-3.9, 7.86, 40.5], [-8.44, 9.41, 40.43], [-5.47, 12.39, 40.43], [-2.2, 4.1, 40.29], [-0.16, 6.12, 40.29], [-1.73, 10.65, 40.21], [1.46, 7.49, 40.02], [-0.79, 4.72, 39.39], [0.47, 3.5, 39.33], [-4.42, 8.35, 38.9], [2.58, 6.36, 38.9], [0.34, 8.62, 38.88], [-7.17, 11.11, 38.74], [-6.16, 8.05, 38.68], [-4.12, 10.08, 38.66], [-2.44, 11.39, 38.54], [-5.46, 11.9, 38.32], [-7.97, 9.4, 38.32], [1.53, 2.4, 38.09], [0.25, 0.72, 37.95], [3.22, 3.7, 37.96], [-3.75, 12.69, 37.89], [-1.25, 5.16, 37.75], [-3.48, 7.42, 37.72], [3.51, 5.43, 37.73], [-1.37, 10.29, 37.29], [-0.11, 9.06, 37.24], [-2.36, 6.29, 36.61], [0.83, 3.13, 36.42], [-3.71, 4.68, 36.34], [-0.74, 7.66, 36.35], [-7.48, 9.39, 36.2], [-5.45, 11.41, 36.2], [3.0, 5.92, 36.13], [-3.83, 12.78, 35.93], [-6.08, 10.01, 35.31], [-4.81, 8.79, 35.25], [0.31, 3.62, 34.81], [-2.71, 11.65, 34.82], [-4.94, 13.91, 34.79], [-2.44, 6.38, 34.65], [-1.43, 3.32, 34.6], [0.61, 5.35, 34.58], [2.29, 6.66, 34.45], [-0.73, 7.17, 34.23], [-3.24, 4.67, 34.23], [-3.75, 7.68, 34.0], [-5.04, 6.01, 33.86], [-2.07, 8.99, 33.88], [0.98, 7.96, 33.81], [-6.53, 10.44, 33.67], [1.23, 2.66, 33.64], [-1.78, 10.74, 33.66], [3.33, 5.51, 33.25], [-5.43, 14.3, 33.13], [-7.69, 11.53, 32.41], [-4.77, 8.55, 32.54], [-9.07, 9.96, 32.19], [-6.05, 12.87, 32.29], [-2.36, 4.43, 32.32], [-0.54, 6.69, 32.06], [-2.4, 11.37, 32.16], [1.12, 7.99, 31.85], [-1.05, 5.14, 31.35], [0.31, 4.05, 31.03], [-4.85, 8.94, 30.84], [2.37, 6.82, 30.89], [0.57, 9.0, 30.26], [-7.69, 11.55, 30.37], [-6.51, 8.62, 30.21], [-4.55, 10.67, 30.57], [-2.86, 11.95, 30.32], [-5.87, 12.25, 29.94], [-8.24, 9.76, 29.78], [1.22, 3.0, 29.66], [-0.56, 2.05, 29.01], [3.2, 4.32, 29.94], [-4.17, 13.07, 29.45], [-1.83, 5.48, 29.86], [-3.51, 8.01, 30.21], [3.01, 6.02, 29.48], [-1.2, 10.89, 30.01], [-0.17, 9.95, 28.98], [-2.35, 7.15, 28.93], [-3.94, 6.18, 28.2], [-1.41, 8.73, 28.23], [1.7, 6.08, 28.28]], "relaxed_positions_A": [[-1.35, 8.68, 7.45], [-3.68, 6.35, 7.45], [-0.01, 10.02, 8.38], [-2.51, 7.51, 8.15], [-1.43, 6.43, 9.11], [-3.59, 8.59, 9.12], [-4.05, 5.97, 10.05], [-0.97, 9.05, 10.05], [-5.01, 7.52, 10.94], [-2.51, 5.01, 10.94], [-1.53, 6.54, 11.87], [-3.48, 8.49, 11.87], [-3.94, 6.08, 12.63], [-1.07, 8.95, 12.63], [-2.5, 7.51, 13.57], [-5.01, 5.01, 13.57], [-3.94, 8.95, 14.51], [-1.07, 6.08, 14.51], [-1.52, 8.5, 15.23], [-3.49, 6.53, 15.23], [-2.5, 5.01, 16.18], [-5.01, 7.51, 16.18], [-4.02, 9.03, 17.13], [-0.99, 5.99, 17.13], [-1.44, 8.58, 17.86], [-3.57, 6.44, 17.86], [-5.01, 5.01, 18.8], [-2.5, 7.51, 18.8], [-1.44, 6.44, 19.73], [-3.57, 8.58, 19.73], [-4.02, 5.99, 20.46], [-0.99, 9.03, 20.46], [-5.01, 7.51, 21.41], [-2.5, 5.01, 21.41], [-1.52, 6.52, 22.36], [-3.51, 8.52, 22.37], [-3.95, 6.08, 23.06], [-1.05, 8.94, 23.07], [-2.5, 7.52, 24.0], [-5.03, 5.04, 24.0], [-3.89, 9.02, 24.91], [-1.11, 6.01, 24.93], [-1.53, 8.51, 25.63], [-3.52, 6.54, 25.61], [-2.59, 4.99, 26.58], [-5.06, 7.44, 26.61], [-4.23, 9.05, 27.53], [-1.22, 6.15, 27.51], [-6.36, 8.68, 7.45], [-3.68, 11.36, 7.45], [-5.01, 10.02, 8.38], [-2.51, 12.52, 8.15], [-1.43, 11.44, 9.11], [-3.59, 13.6, 9.12], [-4.05, 10.98, 10.05], [-5.98, 9.05, 10.05], [-5.01, 12.52, 10.94], [-2.51, 10.02, 10.94], [-6.54, 6.54, 11.87], [-8.49, 8.49, 11.87], [-3.94, 11.09, 12.63], [-6.08, 8.95, 12.63], [-7.51, 7.51, 13.57], [-5.01, 10.02, 13.57], [-3.94, 13.96, 14.51], [-6.08, 6.08, 14.51], [-6.53, 8.5, 15.23], [-3.49, 11.54, 15.23], [-2.5, 10.02, 16.18], [-5.01, 12.52, 16.18], [-9.03, 9.03, 17.13], [-0.99, 11.0, 17.13], [-6.44, 8.58, 17.86], [-3.57, 11.45, 17.86], [-5.01, 10.02, 18.8], [-7.51, 7.51, 18.8], [-6.44, 6.44, 19.73], [-8.58, 8.58, 19.73], [-4.02, 11.0, 20.46], [-5.99, 9.03, 20.46], [-5.01, 12.52, 21.41], [-2.5, 10.02, 21.41], [-1.54, 11.55, 22.35], [-8.52, 8.53, 22.41], [-3.92, 11.13, 23.12], [-6.08, 8.9, 23.09], [-7.57, 7.58, 24.14], [-4.99, 9.99, 23.93], [-4.0, 13.98, 25.0], [-1.12, 11.12, 24.92], [-6.51, 8.6, 25.81], [-3.58, 11.73, 26.02], [-2.69, 9.96, 26.6], [-4.71, 13.25, 27.02], [-8.34, 9.73, 27.74], [-1.35, 11.18, 27.53], [3.66, 3.67, 7.45], [1.33, 1.34, 7.45], [5.0, 5.01, 8.38], [2.5, 2.51, 8.15], [-6.44, 11.44, 9.11], [1.42, 3.58, 9.12], [0.96, 0.97, 10.05], [4.04, 4.04, 10.05], [-0.0, 2.51, 10.94], [-7.52, 10.02, 10.94], [-6.54, 11.55, 11.87], [1.53, 3.48, 11.87], [1.07, 1.07, 12.63], [3.94, 3.94, 12.63], [2.5, 2.5, 13.57], [0.0, 0.0, 13.57], [1.07, 3.94, 14.51], [-6.08, 11.09, 14.51], [3.49, 3.49, 15.23], [1.52, 1.52, 15.23], [-7.51, 10.02, 16.18], [0.0, 2.5, 16.18], [0.99, 4.02, 17.13], [-5.99, 11.0, 17.13], [3.57, 3.57, 17.86], [1.44, 1.44, 17.86], [0.0, 0.0, 18.8], [2.5, 2.5, 18.8], [-6.44, 11.45, 19.73], [1.44, 3.57, 19.73], [0.99, 0.99, 20.46], [4.02, 4.02, 20.46], [0.0, 2.5, 21.41], [-7.51, 10.02, 21.41], [-6.52, 11.54, 22.33], [1.51, 3.5, 22.36], [-8.93, 11.09, 23.09], [3.92, 3.95, 23.09], [-7.48, 12.51, 24.03], [-10.01, 10.01, 23.99], [1.08, 3.93, 24.92], [-6.09, 11.04, 24.8], [-6.5, 13.39, 25.73], [-8.43, 11.53, 25.75], [-6.9, 10.5, 26.65], [-0.09, 2.04, 26.78], [1.2, 3.41, 27.7], [-5.89, 11.77, 27.84], [-1.35, 3.67, 7.45], [1.33, 6.35, 7.45], [-0.01, 5.01, 8.38], [2.5, 7.51, 8.15], [3.58, 6.43, 9.11], [1.42, 8.59, 9.12], [0.96, 5.97, 10.05], [-0.97, 4.04, 10.05], [-0.0, 7.52, 10.94], [2.5, 5.01, 10.94], [-1.53, 1.53, 11.87], [-3.48, 3.48, 11.87], [1.07, 6.08, 12.63], [-1.07, 3.94, 12.63], [-2.5, 2.5, 13.57], [0.0, 5.01, 13.57], [-3.94, 3.94, 14.51], [-1.07, 1.07, 14.51], [-1.52, 3.49, 15.23], [1.52, 6.53, 15.23], [2.5, 5.01, 16.18], [0.0, 7.51, 16.18], [0.99, 9.03, 17.13], [4.02, 5.99, 17.13], [-1.44, 3.57, 17.86], [1.44, 6.44, 17.86], [0.0, 5.01, 18.8], [-2.5, 2.5, 18.8], [3.57, 6.44, 19.73], [1.44, 8.58, 19.73], [0.99, 5.99, 20.46], [-0.99, 4.02, 20.46], [0.0, 7.51, 21.41], [2.5, 5.01, 21.41], [3.49, 6.52, 22.37], [-3.47, 3.47, 22.35], [1.07, 6.09, 23.08], [-1.07, 3.91, 23.15], [2.51, 7.47, 24.06], [0.01, 5.0, 24.0], [-3.91, 3.97, 24.92], [-1.03, 1.09, 24.93], [-1.49, 3.34, 26.02], [1.47, 6.45, 25.66], [2.25, 4.73, 26.55], [-0.06, 7.47, 26.57], [1.08, 8.8, 27.57], [4.09, 5.16, 27.41], [-3.34, 7.29, 48.54], [-1.58, 3.32, 48.48], [0.6, 5.51, 48.47], [2.06, 6.87, 48.03], [-0.21, 4.13, 47.66], [1.03, 2.9, 47.42], [-3.88, 7.8, 47.03], [3.28, 5.66, 47.16], [0.9, 8.04, 47.01], [-6.6, 10.52, 46.85], [-5.67, 7.41, 46.89], [-3.5, 9.6, 46.88], [-1.95, 10.88, 46.46], [-4.95, 11.23, 46.38], [-7.33, 8.87, 46.38], [-7.89, 11.82, 46.26], [-9.16, 10.09, 46.03], [-6.17, 13.09, 46.04], [-3.29, 12.21, 46.07], [-0.76, 4.67, 46.07], [-2.97, 6.89, 45.83], [4.12, 4.81, 45.87], [-0.82, 9.74, 45.47], [0.44, 8.49, 45.39], [-1.8, 5.72, 44.81], [1.39, 2.54, 44.56], [-3.17, 4.1, 44.5], [-0.17, 7.07, 44.51], [-6.9, 8.77, 44.31], [-4.86, 10.84, 44.3], [3.51, 5.4, 44.33], [-3.29, 12.22, 44.08], [-5.5, 9.42, 43.44], [-4.25, 8.19, 43.39], [0.87, 3.05, 42.97], [-2.16, 11.09, 42.98], [-4.39, 13.35, 42.95], [-1.89, 5.81, 42.82], [-0.88, 2.75, 42.76], [1.17, 4.78, 42.74], [2.85, 6.09, 42.61], [-0.17, 6.6, 42.39], [-2.68, 4.1, 42.39], [-3.2, 7.12, 42.16], [-4.48, 5.45, 42.02], [-1.52, 8.42, 42.04], [1.53, 7.4, 41.97], [-5.98, 9.88, 41.83], [1.8, 2.12, 41.8], [-1.22, 10.15, 41.81], [3.91, 4.99, 41.37], [-4.85, 13.78, 41.31], [-7.09, 11.01, 40.69], [-3.91, 7.85, 40.49], [-8.45, 9.4, 40.42], [-5.47, 12.38, 40.42], [-2.2, 4.09, 40.28], [-0.16, 6.11, 40.28], [-1.74, 10.64, 40.2], [1.45, 7.48, 40.01], [-0.79, 4.71, 39.38], [0.47, 3.49, 39.32], [-4.42, 8.34, 38.88], [2.57, 6.36, 38.89], [0.34, 8.62, 38.87], [-7.17, 11.1, 38.73], [-6.17, 8.04, 38.67], [-4.12, 10.07, 38.65], [-2.44, 11.38, 38.53], [-5.46, 11.89, 38.31], [-7.97, 9.39, 38.3], [1.53, 2.39, 38.08], [0.25, 0.72, 37.94], [3.21, 3.69, 37.95], [-3.76, 12.68, 37.88], [-1.25, 5.15, 37.74], [-3.49, 7.41, 37.71], [3.51, 5.42, 37.72], [-1.38, 10.28, 37.28], [-0.12, 9.05, 37.23], [-2.36, 6.28, 36.6], [0.82, 3.12, 36.4], [-3.72, 4.67, 36.33], [-0.74, 7.65, 36.34], [-7.49, 9.38, 36.19], [-5.45, 11.4, 36.19], [2.99, 5.91, 36.12], [-3.83, 12.77, 35.92], [-6.08, 10.0, 35.3], [-4.82, 8.78, 35.24], [0.31, 3.61, 34.8], [-2.71, 11.64, 34.8], [-4.95, 13.9, 34.78], [-2.44, 6.37, 34.64], [-1.44, 3.31, 34.58], [0.61, 5.34, 34.57], [2.29, 6.65, 34.44], [-0.73, 7.16, 34.22], [-3.24, 4.66, 34.22], [-3.76, 7.68, 33.99], [-5.04, 6.0, 33.85], [-2.08, 8.98, 33.86], [0.97, 7.95, 33.79], [-6.54, 10.44, 33.66], [1.22, 2.65, 33.62], [-1.79, 10.73, 33.65], [3.33, 5.5, 33.23], [-5.42, 14.29, 33.12], [-7.7, 11.53, 32.42], [-4.77, 8.55, 32.53], [-9.07, 9.93, 32.16], [-6.04, 12.86, 32.26], [-2.36, 4.41, 32.31], [-0.55, 6.69, 32.03], [-2.4, 11.34, 32.14], [1.13, 7.97, 31.84], [-1.06, 5.13, 31.33], [0.31, 4.06, 31.01], [-4.86, 8.96, 30.84], [2.38, 6.82, 30.86], [0.58, 8.99, 30.25], [-7.69, 11.56, 30.38], [-6.53, 8.64, 30.22], [-4.57, 10.69, 30.57], [-2.85, 11.96, 30.32], [-5.87, 12.27, 29.97], [-8.25, 9.77, 29.79], [1.24, 3.01, 29.65], [-0.53, 2.03, 29.0], [3.19, 4.31, 29.91], [-4.17, 13.07, 29.4], [-1.86, 5.47, 29.84], [-3.53, 8.03, 30.18], [3.02, 6.01, 29.46], [-1.16, 10.93, 30.01], [-0.17, 9.95, 28.98], [-2.36, 7.15, 28.93], [-3.94, 6.18, 28.17], [-1.41, 8.74, 28.24], [1.72, 6.09, 28.26]], "largest_force_eV_per_A": 0.064}, "notes_on_the_results": {"warnings": ["Zn₃Mo₂O₉'s bare levels, and so the dipole, are those of its partly filled plane, and may be far from a real surface's. So may the line-up, where the crystals hardly bond."]}, "run_times": ["structure search with the learned potential PET-MAD and D3 (332 atoms): 1,444 s on 16 vCPUs (Intel Xeon).", "r²SCAN+rVV10 potentials and edges of a bulk crystal in our DFT code, 2 runs (12 to 28 atoms): 9 s each on 16 vCPUs (AMD EPYC, Intel Xeon).", "HSE06 band edges of a bulk crystal in our DFT code (12 atoms): 13 s on 16 vCPUs (AMD EPYC).", "HSE06 band edges of a bulk crystal in our DFT code (28 atoms): 12 s on 60 vCPUs (AMD EPYC).", "r²SCAN+rVV10 relaxation of a slab in our DFT code, 3 runs (140 to 332 atoms): 133 to 2,067 s each on 16 vCPUs (AMD EPYC, Intel Xeon).", "r²SCAN+rVV10 single point of a slab in our DFT code (332 atoms): 279 s on 60 vCPUs (Intel Xeon).", "r²SCAN+rVV10 single point of a slab in our DFT code, 2 runs (140 to 192 atoms): 103 to 218 s each on 16 vCPUs (AMD EPYC, Intel Xeon)."]}